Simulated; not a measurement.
{"formula": "GeAsS", "space_group": "Pnna", "property": "Bader charges", "method": {"name": "r²SCAN+rVV10, with Bader's analysis of the density", "program": "our DFT code", "known_error": "In our tests on over 100 crystals, our DFT code's and VASP's mean charges of an element differed by 0.01 e in the median, and by about 0.3 e at most, in perchlorates, where our DFT code's match a calculation with all the electrons."}, "notes": ["A Bader charge is not an oxidation state: in a salt it's usually smaller, and in an alloy it also counts how the atoms share the space.", "Our own script averages the atoms' charges, and gives any maximum of the density on a bond between two like atoms of a non-metal or metalloid to those atoms.", "The remaining notes are on the crystal's structure and ground state.", "The gap in r²SCAN+rVV10 is typically 20 to 30% too narrow, by our tests."], "values": {"mean_charges_e": {"Ge": 0.9, "As": -0.15, "S": -0.75}, "mean_basin_volumes_Å3": {"Ge": 16.1, "As": 26.1, "S": 30.3}}, "structure": {"cell": {"a": 4.981, "b": 10.004, "c": 11.635}, "sites": [["Ge", "4c", 0.25, 0, 0.2373], ["Ge", "4d", 0.6909, 0.25, 0.25], ["As", "8e", 0.0814, 0.5897, 0.8751], ["S", "8e", 0.0743, 0.651, 0.3811]], "relaxed_in": "r²SCAN+rVV10", "starting_structure": "a guess, made by putting other elements into another crystal's structure, and relaxing or resizing it with learned potentials"}, "ground_state": {"method": "r²SCAN+rVV10", "program": "our DFT code", "energy_above_hull_meV_per_atom": 0, "magnetic_order": "none"}, "run_times": {"this_property": ["Our DFT code, r²SCAN+rVV10 single point with Bader charges (24 atoms, 72 k-points): 22 s on 16 vCPUs (AMD EPYC)."]}}